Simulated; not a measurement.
{"subject": "Diffusion of Ga along the Σ5 (210)[001] symmetric tilt boundary of Rh (fcc)", "series": ["Solutes and the host's own atoms diffusing along the Σ5 (210)[001] symmetric tilt boundary of Rh (fcc), in which the moving element changes", "Diffusion of Ga along grain boundaries of Rh (fcc), in which the boundary changes", "Diffusion of Ga along the Σ5 (210)[001] symmetric tilt boundary of metals, in which the host changes"], "method": "Plane-wave PAW r²SCAN, at a cutoff of 450 eV, with no spin–orbit coupling, zero-point energy, tunnelling or entropy. The periodic cell has 150 sites and one defect, 8.5 Å from its images. Its size is fixed, as are the atoms at its second boundary, 13.1 Å away. The perfect crystal's cell has 108 sites, and meshes that are about as dense. A learned potential proposed the defect's forms and the hops between them, some of several atoms at once, within about 4.5 Å of the boundary. An optimiser of ours then relaxed on r²SCAN's forces the forms that might be lowest, and the forms and saddles of the lowest routes, aiming at 0.03 eV/Å, on 5 k-points and with a Gaussian smearing of 0.25 eV. Those runs had no spin. It passed by those of the host's hops that the potential, corrected by the case's DFT results, put about 0.3 eV or more under their route's top. Hops in which atoms pass from site to site in a ring round the cell were left out. Each relaxed hop was traced from end to end, in steps that move no atom by more than about 1 Å, so a short one may have no points but its ends and its top. No frequencies were calculated. Each energy is a single point on 25 k-points, with a search for lower electronic states, extrapolated from a smearing of 0.15 eV. There the program solves a few k-points and interpolates to the rest, and the search's trials take a coarser mesh. The other methods are such single points on r²SCAN's deciding structures, on 25 k-points, scaled to their own volume of Rh: PBEsol (360 eV, lengths × 0.9943) and RPBE (360 eV, lengths × 1.0142). Lengths, charges and moments are r²SCAN's. A route is a chain of hops that carries Ga on without end, at least partly along the named direction, and its migration barrier is its highest point over that defect's lowest form. A guest and its vacancy or extra atom travel together, within about half the cell's width, so routes on which they part are left out. Each activation energy counts from the lowest state in its own cell, so where the boundary binds the mover it can have a higher one than the crystal and still carry more. An activation energy adds the cost of forming that defect from the lowest state of Ga in the same cell, with the host's atoms taken from or given to the perfect crystal.", "known_errors": "In random cases without a gap, a second search, twice as hard and on another potential, changed the easiest direction's value by 0.03 eV on average (2% of the mean value), and by over 0.1 eV in 4 of 32, and the other direction's by 0.02 eV on average (1% of the mean value), and by over 0.1 eV in 3 of 32. In tests, mostly of metals' grain boundaries, a new search in a cell of about twice the area changed the easiest direction's value by 0.15 eV on average (8% of the mean value), and by over 0.1 eV in 7 of 12, and the other direction's by 0.13 eV on average (6% of the mean value), and by over 0.1 eV in 3 of 11. One ordered boundary or interface at 0 K isn't a real one, which is more disordered and has many routes.", "lab_check": "This sort missed its lab check, of activation energies in metals. Differences between guests in one metal were off by 0.41 eV, or 148% of their measured size. Differences between metals' self-diffusion were off by 0.50 eV, or 54% of their measured size. Most guests' measurements are of the triple product, which includes segregation, and were compared with the route's top over the guest in the perfect crystal. The median of three of our higher-energy boundaries stood for a polycrystal. Each was taken in its easiest direction, though a real polycrystal needs the harder ones too.", "clean_boundary": {"method": "r²SCAN", "crystal": "fcc", "sigma": 5, "disorientation_deg": 36.87, "energy_J_m2": 1.457, "excess_volume_A": 0.38, "work_of_separation_J_m2": 4.15, "roomiest_hole_radius_A": 2.2, "roomiest_hole_radius_in_the_bulk_A": 1.9, "repeat_in_coincidence_cells": 1, "found_by": "A search of 1,798 trials on interatomic potentials, ranked by the learned PET-MAD, varied the grains' slide, the boundary's number of atoms and its repeat, at the crystal's composition. r²SCAN relaxed the lowest candidates, and this is the lowest of those that ended soundly, or the simplest that ties with it."}, "in_the_perfect_crystal": [{"defect": "Ga on a site", "searched": {"PET-MAD": {"starts": 5, "forms": 1}, "r²SCAN": {"forms": 1}}, "forms": [{"form": "A", "Ga": {"neighbours_A": {"Rh": [2.69, 2.69, 2.69, 2.69, 2.69, 2.69, 2.69, 2.69, 2.69, 2.69, 2.69, 2.69]}, "next_atom_beyond_those_A": 3.79, "Voronoi_volume_A3": 13.7, "from_the_nearest_Rh_site_A": 0.0, "Bader_charge_e": 0.68}, "over_the_lowest_form_eV": {"r²SCAN": 0.0}}], "lowest_form_over_the_lowest_state_of_Ga_here_eV": {"r²SCAN": 0.0, "PBEsol": 0.0, "RPBE": 0.0}}, {"defect": "Ga in place of Rh, with one Rh vacancy", "searched": {"PET-MAD": {"starts": 20, "forms": 4, "paths": 8}, "r²SCAN": {"forms": 3, "paths": 2}}, "forms": [{"form": "A", "Ga": {"neighbours_A": {"Rh": [2.63, 2.63, 2.63, 2.63, 2.68, 2.68, 2.73, 2.73, 2.73, 2.73, 2.77]}, "next_atom_beyond_those_A": 3.7, "Voronoi_volume_A3": 14.8, "from_the_nearest_Rh_site_A": 0.09, "Bader_charge_e": 0.65}, "emptiest_Rh_site_before_it_was_emptied": {"neighbours_A": {"Rh": [2.69, 2.69, 2.69, 2.69, 2.69, 2.69, 2.69, 2.69, 2.69, 2.69, 2.69, 2.69]}, "next_atom_beyond_those_A": 3.8, "Voronoi_volume_A3": 13.7}, "nearest_atom_to_that_site_now_A": 2.59, "Ga_to_that_A": 2.59, "over_the_lowest_form_eV": {"r²SCAN": 0.0}}, {"form": "B", "Ga": {"neighbours_A": {"Rh": [2.67, 2.67, 2.67, 2.67, 2.69, 2.69, 2.7, 2.7, 2.7, 2.7, 2.7, 2.74]}, "next_atom_beyond_those_A": 3.77, "Voronoi_volume_A3": 13.8, "from_the_nearest_Rh_site_A": 0.04, "Bader_charge_e": 0.69}, "emptiest_Rh_site_before_it_was_emptied": {"neighbours_A": {"Rh": [2.69, 2.69, 2.69, 2.69, 2.69, 2.69, 2.69, 2.69, 2.69, 2.69, 2.69, 2.69]}, "next_atom_beyond_those_A": 3.8, "Voronoi_volume_A3": 13.7}, "nearest_atom_to_that_site_now_A": 2.63, "Ga_to_that_A": 5.34, "over_the_lowest_form_eV": {"r²SCAN": 0.05}}], "lowest_form_over_the_lowest_state_of_Ga_here_eV": {"r²SCAN": 1.72, "PBEsol": 1.93, "RPBE": 1.6}, "main_hops": [{"hop": 1, "between_forms": ["A", "A"], "atoms_that_move_A": [["Ga", 2.5]], "Ga_at_the_top": {"neighbours_A": {"Rh": [2.4, 2.41, 2.41, 2.41]}, "next_atom_beyond_those_A": 2.94, "Voronoi_volume_A3": 17.0, "Bader_charge_e": 0.72}, "top_over_its_two_ends_eV": {"r²SCAN": [0.57, 0.57]}, "top_over_the_lowest_form_eV": {"r²SCAN": 0.57}}, {"hop": 2, "between_forms": ["A", "A"], "atoms_that_move_A": [["Rh", 2.63]], "Rh_at_the_top": {"neighbours_A": {"Ga": [2.41], "Rh": [2.45, 2.48, 2.55, 2.82, 2.82, 3.03, 3.03]}, "next_atom_beyond_those_A": 3.42, "Voronoi_volume_A3": 17.3, "Bader_charge_e": -0.05}, "top_over_its_two_ends_eV": {"r²SCAN": [1.64, 1.64]}, "top_over_the_lowest_form_eV": {"r²SCAN": 1.64}}], "lowest_route_in_any_direction": {"hops_in_a_repeat": 4, "repeat_A": 2.69, "highest_hop": 2, "migration_barrier_eV": {"r²SCAN": 1.64, "PBEsol": 1.78, "RPBE": 1.54}}}, {"defect": "Ga as an interstitial, or on a site beside an interstitial Rh atom", "not_calculated": "The learned potential put this defect's forms, and any routes that it found, over 1 eV above another's."}], "at_the_boundary": [{"defect": "Ga on a site", "searched": {"PET-MAD": {"starts": 27, "forms": 11}, "r²SCAN": {"forms": 2}}, "forms": [{"form": "A", "Ga": {"height_A": 1.28, "neighbours_A": {"Rh": [2.37, 2.53, 2.56, 2.56, 2.63, 2.63, 2.67, 2.75, 2.9, 2.9]}, "next_atom_beyond_those_A": 3.6, "Voronoi_volume_A3": 14.3, "from_the_nearest_Rh_site_A": 0.08, "Bader_charge_e": 0.63}, "over_the_lowest_form_eV": {"r²SCAN": 0.0}}], "lowest_form_over_the_lowest_state_of_Ga_here_eV": {"r²SCAN": 0.0, "PBEsol": 0.0, "RPBE": 0.0}}, {"defect": "Ga in place of Rh, with one Rh vacancy", "searched": {"PET-MAD": {"starts": 252, "forms": 229, "paths": 794}, "r²SCAN": {"forms": 23, "paths": 11, "further_tops_looked_at": 8}}, "forms": [{"form": "A", "Ga": {"height_A": 1.26, "neighbours_A": {"Rh": [2.36, 2.51, 2.54, 2.56, 2.62, 2.62, 2.67, 2.73, 2.89, 2.91]}, "next_atom_beyond_those_A": 3.58, "Voronoi_volume_A3": 14.2, "from_the_nearest_Rh_site_A": 0.09, "Bader_charge_e": 0.64}, "emptiest_Rh_site_before_it_was_emptied": {"height_A": 1.15, "neighbours_A": {"Rh": [2.37, 2.58, 2.58, 2.6, 2.6, 2.65, 2.65, 2.78, 2.78, 2.85]}, "next_atom_beyond_those_A": 3.63, "Voronoi_volume_A3": 14.3}, "nearest_atom_to_that_site_now_A": 2.08, "Ga_to_that_A": 4.51, "over_the_lowest_form_eV": {"r²SCAN": 0.0}}, {"form": "B", "Ga": {"height_A": 1.2, "neighbours_A": {"Rh": [2.36, 2.51, 2.54, 2.55, 2.61, 2.65, 2.68, 2.79, 2.84, 2.86]}, "next_atom_beyond_those_A": 3.57, "Voronoi_volume_A3": 14.1, "from_the_nearest_Rh_site_A": 0.1, "Bader_charge_e": 0.63}, "emptiest_Rh_site_before_it_was_emptied": {"height_A": 1.15, "neighbours_A": {"Rh": [2.37, 2.58, 2.58, 2.6, 2.6, 2.65, 2.65, 2.78, 2.78, 2.85]}, "next_atom_beyond_those_A": 3.63, "Voronoi_volume_A3": 14.3}, "nearest_atom_to_that_site_now_A": 2.08, "Ga_to_that_A": 4.58, "over_the_lowest_form_eV": {"r²SCAN": 0.03}}, {"form": "C", "Ga": {"height_A": 1.28, "neighbours_A": {"Rh": [2.36, 2.5, 2.55, 2.56, 2.61, 2.63, 2.66, 2.76, 2.88, 2.88]}, "next_atom_beyond_those_A": 3.58, "Voronoi_volume_A3": 14.1, "from_the_nearest_Rh_site_A": 0.08, "Bader_charge_e": 0.62}, "emptiest_Rh_site_before_it_was_emptied": {"height_A": 1.22, "neighbours_A": {"Rh": [2.37, 2.59, 2.59, 2.6, 2.61, 2.64, 2.64, 2.79, 2.83, 2.83]}, "next_atom_beyond_those_A": 3.64, "Voronoi_volume_A3": 14.4}, "nearest_atom_to_that_site_now_A": 2.08, "Ga_to_that_A": 3.79, "over_the_lowest_form_eV": {"r²SCAN": 0.07}}, {"form": "D", "Ga": {"height_A": 1.2, "neighbours_A": {"Rh": [2.36, 2.5, 2.55, 2.56, 2.61, 2.63, 2.65, 2.81, 2.85, 2.85]}, "next_atom_beyond_those_A": 3.58, "Voronoi_volume_A3": 14.0, "from_the_nearest_Rh_site_A": 0.1, "Bader_charge_e": 0.62}, "emptiest_Rh_site_before_it_was_emptied": {"height_A": 1.15, "neighbours_A": {"Rh": [2.37, 2.58, 2.58, 2.6, 2.6, 2.65, 2.65, 2.78, 2.78, 2.85]}, "next_atom_beyond_those_A": 3.63, "Voronoi_volume_A3": 14.3}, "nearest_atom_to_that_site_now_A": 2.09, "Ga_to_that_A": 3.79, "over_the_lowest_form_eV": {"r²SCAN": 0.08}}, {"form": "E", "Ga": {"height_A": 1.61, "neighbours_A": {"Rh": [2.59, 2.63, 2.63, 2.65, 2.68, 2.75, 2.75, 2.99, 2.99, 3.0]}, "next_atom_beyond_those_A": 3.34, "Voronoi_volume_A3": 16.7, "from_the_nearest_Rh_site_A": 0.34, "Bader_charge_e": 0.64}, "emptiest_Rh_site_before_it_was_emptied": {"height_A": 1.22, "neighbours_A": {"Rh": [2.37, 2.59, 2.59, 2.6, 2.61, 2.64, 2.64, 2.79, 2.83, 2.83]}, "next_atom_beyond_those_A": 3.64, "Voronoi_volume_A3": 14.4}, "nearest_atom_to_that_site_now_A": 2.1, "Ga_to_that_A": 2.37, "over_the_lowest_form_eV": {"r²SCAN": 0.25}}, {"form": "F", "Ga": {"height_A": 1.26, "neighbours_A": {"Rh": [2.37, 2.53, 2.56, 2.56, 2.63, 2.63, 2.68, 2.87, 2.87]}, "next_atom_beyond_those_A": 3.6, "Voronoi_volume_A3": 15.6, "from_the_nearest_Rh_site_A": 0.07, "Bader_charge_e": 0.58}, "emptiest_Rh_site_before_it_was_emptied": {"height_A": 0.03, "neighbours_A": {"Rh": [2.76, 2.76, 2.77, 2.77, 2.78, 2.78, 2.79, 2.83, 2.83, 2.85, 2.86, 2.88]}, "next_atom_beyond_those_A": 3.8, "Voronoi_volume_A3": 16.2}, "nearest_atom_to_that_site_now_A": 2.75, "Ga_to_that_A": 2.75, "over_the_lowest_form_eV": {"r²SCAN": 0.69}}, {"form": "G", "Ga": {"height_A": 0.38, "neighbours_A": {"Rh": [2.28, 2.39, 2.46, 2.46, 2.5, 2.6, 2.82, 2.83]}, "next_atom_beyond_those_A": 3.26, "Voronoi_volume_A3": 14.8, "from_the_nearest_Rh_site_A": 1.97, "Bader_charge_e": 0.63}, "emptiest_Rh_site_before_it_was_emptied": {"height_A": 1.22, "neighbours_A": {"Rh": [2.37, 2.59, 2.59, 2.6, 2.61, 2.64, 2.64, 2.79, 2.83, 2.83]}, "next_atom_beyond_those_A": 3.64, "Voronoi_volume_A3": 14.4}, "nearest_atom_to_that_site_now_A": 2.12, "Ga_to_that_A": 2.12, "over_the_lowest_form_eV": {"r²SCAN": 0.91}}], "lowest_form_over_the_lowest_state_of_Ga_here_eV": {"r²SCAN": 1.16, "PBEsol": 1.26, "RPBE": 1.05}, "main_hops": [{"hop": 1, "between_forms": ["C", "G"], "atoms_that_move_A": [["Ga", 2.12]], "Ga_at_the_top": {"height_A": 0.7, "neighbours_A": {"Rh": [2.28, 2.31, 2.41, 2.45, 2.62, 2.83]}, "next_atom_beyond_those_A": 3.04, "Voronoi_volume_A3": 15.4, "Bader_charge_e": 0.63}, "top_over_its_two_ends_eV": {"r²SCAN": [1.1, 0.26]}, "top_over_the_lowest_form_eV": {"r²SCAN": 1.17}}, {"hop": 2, "between_forms": ["one that isn't listed", "one that isn't listed"], "atoms_that_move_A": [["Rh", 2.83]], "Rh_at_the_top": {"height_A": 0.54, "neighbours_A": {"Ga": [2.54], "Rh": [2.55, 2.6, 2.72, 2.8, 2.81, 2.81]}, "next_atom_beyond_those_A": 3.2, "Voronoi_volume_A3": 19.3, "Bader_charge_e": -0.02}, "top_over_the_lowest_form_eV": {"r²SCAN": 1.37}}, {"hop": 3, "between_forms": ["one that isn't listed", "one that isn't listed"], "atoms_that_move_A": [["Rh", 2.39]], "Rh_at_the_top": {"height_A": 1.06, "neighbours_A": {"Ga": [2.45], "Rh": [2.46, 2.48, 2.56, 2.6]}, "next_atom_beyond_those_A": 3.04, "Voronoi_volume_A3": 17.9, "Bader_charge_e": -0.1}, "top_over_the_lowest_form_eV": {"r²SCAN": 1.44}}, {"hop": 4, "between_forms": ["E", "F"], "atoms_that_move_A": [["Rh", 2.82], ["Ga", 2.32]], "Ga_at_the_top": {"height_A": 1.31, "neighbours_A": {"Rh": [2.39, 2.49, 2.5, 2.53, 2.53, 2.54, 2.65, 2.78, 2.84]}, "next_atom_beyond_those_A": 3.5, "Voronoi_volume_A3": 13.9, "Bader_charge_e": 0.57}, "top_over_its_two_ends_eV": {"r²SCAN": [1.2, 0.76]}, "top_over_the_lowest_form_eV": {"r²SCAN": 1.45}}], "lowest_route_along_[001]": {"hops_in_a_repeat": 8, "repeat_A": {"[001]": 3.8, "[1-20]": 0.0}, "highest_hop": 1, "migration_barrier_eV": {"r²SCAN": 1.17, "PBEsol": 1.27, "RPBE": 1.07}}, "lowest_route_along_[1-20]": {"hops_in_a_repeat": 13, "repeat_A": {"[001]": 1.9, "[1-20]": 4.25}, "highest_hop": 4, "migration_barrier_eV": {"r²SCAN": 1.45, "PBEsol": 1.63, "RPBE": 1.34}}}, {"defect": "Ga as an interstitial, or on a site beside an interstitial Rh atom", "searched": {"PET-MAD": {"starts": 155, "forms": 27, "paths": 310}, "r²SCAN": {"forms": 5, "paths": 7, "further_tops_looked_at": 5}}, "forms": [{"form": "A", "Ga": {"height_A": 0.06, "neighbours_A": {"Rh": [2.33, 2.33, 2.46, 2.46, 2.47, 2.47, 2.51, 2.7, 2.7]}, "next_atom_beyond_those_A": 3.11, "Voronoi_volume_A3": 12.1, "from_the_nearest_Rh_site_A": 2.09, "Bader_charge_e": 0.62}, "over_the_lowest_form_eV": {"r²SCAN": 0.0}}, {"form": "B", "Ga": {"height_A": 1.28, "neighbours_A": {"Rh": [2.42, 2.44, 2.45, 2.53, 2.59, 2.6, 2.71, 2.77, 2.84]}, "next_atom_beyond_those_A": 3.05, "Voronoi_volume_A3": 13.9, "from_the_nearest_Rh_site_A": 0.26, "Bader_charge_e": 0.66}, "Rh_atom_farthest_off_a_site": {"height_A": 0.19, "neighbours_A": {"Rh": [2.34, 2.43, 2.5, 2.51, 2.55, 2.56, 2.71, 2.77, 2.88], "Ga": [2.45]}, "next_atom_beyond_those_A": 3.31, "Voronoi_volume_A3": 12.5, "from_the_nearest_Rh_site_A": 2.01}, "Ga_to_that_A": 2.45, "host_atoms_well_off_their_sites": 1, "over_the_lowest_form_eV": {"r²SCAN": 0.46}}, {"form": "C", "Ga": {"height_A": 1.21, "neighbours_A": {"Rh": [2.43, 2.44, 2.46, 2.55, 2.58, 2.58, 2.67, 2.75, 2.93, 3.02, 3.11]}, "next_atom_beyond_those_A": 3.54, "Voronoi_volume_A3": 13.9, "from_the_nearest_Rh_site_A": 0.22, "Bader_charge_e": 0.65}, "Rh_atom_farthest_off_a_site": {"height_A": 0.07, "neighbours_A": {"Rh": [2.34, 2.42, 2.5, 2.51, 2.53, 2.56, 2.71, 2.75, 2.96], "Ga": [2.46]}, "next_atom_beyond_those_A": 3.23, "Voronoi_volume_A3": 12.5, "from_the_nearest_Rh_site_A": 2.01}, "Ga_to_that_A": 2.46, "host_atoms_well_off_their_sites": 1, "over_the_lowest_form_eV": {"r²SCAN": 0.53}}, {"form": "D", "Ga": {"height_A": 0.03, "neighbours_A": {"Rh": [2.37, 2.37, 2.39, 2.4, 2.44, 2.44]}, "next_atom_beyond_those_A": 3.33, "Voronoi_volume_A3": 14.6, "from_the_nearest_Rh_site_A": 1.9, "Bader_charge_e": 0.67}, "host_atoms_well_off_their_sites": 2, "over_the_lowest_form_eV": {"r²SCAN": 1.05}}, {"form": "E", "Ga": {"height_A": 0.06, "neighbours_A": {"Rh": [2.31, 2.32, 2.46, 2.5, 2.5, 2.51, 2.51, 2.67, 2.67]}, "next_atom_beyond_those_A": 3.16, "Voronoi_volume_A3": 12.3, "from_the_nearest_Rh_site_A": 2.06, "Bader_charge_e": 0.63}, "host_atoms_well_off_their_sites": 2, "over_the_lowest_form_eV": {"r²SCAN": 1.29}}], "lowest_form_over_the_lowest_state_of_Ga_here_eV": {"r²SCAN": 0.62, "PBEsol": 0.66, "RPBE": 0.59}, "main_hops": [{"hop": 1, "between_forms": ["A", "B"], "atoms_that_move_A": [["Ga", 2.17], ["Rh", 2.13]], "Ga_at_the_top": {"height_A": 0.51, "neighbours_A": {"Rh": [2.32, 2.38, 2.45, 2.57, 2.65, 2.65, 2.65, 2.66]}, "next_atom_beyond_those_A": 3.04, "Voronoi_volume_A3": 13.9, "Bader_charge_e": 0.64}, "top_over_its_two_ends_eV": {"r²SCAN": [1.03, 0.57]}, "top_over_the_lowest_form_eV": {"r²SCAN": 1.03}}, {"hop": 2, "between_forms": ["B", "B"], "atoms_that_move_A": [["Rh", 2.32], ["Rh", 2.32]], "Rh_at_the_top": {"height_A": 0.37, "neighbours_A": {"Ga": [2.39], "Rh": [2.4, 2.45, 2.52, 2.64, 2.68, 2.72, 2.77]}, "next_atom_beyond_those_A": 3.04, "Voronoi_volume_A3": 14.3, "Bader_charge_e": -0.11}, "top_over_its_two_ends_eV": {"r²SCAN": [0.7, 0.7]}, "top_over_the_lowest_form_eV": {"r²SCAN": 1.17}}, {"hop": 3, "between_forms": ["D", "C"], "atoms_that_move_A": [["Ga", 1.96], ["Rh", 1.73]], "Ga_at_the_top": {"height_A": 0.85, "neighbours_A": {"Rh": [2.29, 2.34, 2.34, 2.5, 2.5, 2.62, 2.62]}, "next_atom_beyond_those_A": 3.12, "Voronoi_volume_A3": 13.7, "Bader_charge_e": 0.64}, "top_over_its_two_ends_eV": {"r²SCAN": [0.57, 1.08]}, "top_over_the_lowest_form_eV": {"r²SCAN": 1.61}}, {"hop": 4, "between_forms": ["E", "A"], "atoms_that_move_A": [["Rh", 1.74], ["Rh", 1.66]], "Rh_at_the_top": {"height_A": 0.17, "neighbours_A": {"Rh": [2.36, 2.38, 2.46, 2.56, 2.64, 2.65, 2.69, 2.81]}, "next_atom_beyond_those_A": 3.18, "Voronoi_volume_A3": 14.8, "Bader_charge_e": -0.01}, "top_over_its_two_ends_eV": {"r²SCAN": [0.43, 1.72]}, "top_over_the_lowest_form_eV": {"r²SCAN": 1.72}}], "lowest_route_along_[001]": {"hops_in_a_repeat": 3, "repeat_A": {"[001]": 3.8, "[1-20]": 0.0}, "highest_hop": 2, "migration_barrier_eV": {"r²SCAN": 1.17, "PBEsol": 1.29, "RPBE": 1.09}}, "lowest_route_along_[1-20]": {"hops_in_a_repeat": 4, "repeat_A": {"[001]": 1.9, "[1-20]": 4.25}, "highest_hop": 4, "migration_barrier_eV": {"r²SCAN": 1.72, "PBEsol": 1.9, "RPBE": 1.58}}}], "result": {"in the perfect crystal": {"carried_in_r²SCAN_by": "Ga in place of Rh, with one Rh vacancy", "activation_energy_eV": {"r²SCAN": 3.37, "PBEsol": 3.71, "RPBE": 3.13}}, "along [001]": {"carried_in_r²SCAN_by": "Ga as an interstitial, or on a site beside an interstitial Rh atom", "activation_energy_eV": {"r²SCAN": 1.79, "PBEsol": 1.95, "RPBE": 1.68}}, "along [1-20]": {"carried_in_r²SCAN_by": "Ga as an interstitial, or on a site beside an interstitial Rh atom", "activation_energy_eV": {"r²SCAN": 2.33, "PBEsol": 2.56, "RPBE": 2.17}}, "segregation_energy_eV_negative_if_bound": {"r²SCAN": -0.46, "PBEsol": -0.52, "RPBE": -0.43}, "easiest_top_over_the_lowest_state_in_the_perfect_crystal_eV": {"r²SCAN": 1.33, "PBEsol": 1.43, "RPBE": 1.25}, "easiest_direction_less_the_perfect_crystal_eV": {"r²SCAN": -1.58, "PBEsol": -1.76, "RPBE": -1.46}, "agreement": "The methods agree on the sign. In r²SCAN, PBEsol and RPBE the activation energy is lower along the boundary. They span 0.30 eV, or 17% of the largest.", "with_the_segregation_energy_counted": {"about": "That difference plus the segregation energy is the change in the activation energy of the flux of Ga, while it's dilute and in equilibrium with the perfect crystal. A strongly bound one soon fills its sites, and then gains less.", "easiest_direction_less_the_perfect_crystal_eV": {"r²SCAN": -2.04, "PBEsol": -2.28, "RPBE": -1.89}, "agreement": "The methods agree on the sign. In r²SCAN, PBEsol and RPBE that flux has a lower activation energy along the boundary. They span 0.39 eV, or 17% of the largest."}, "log10_rates": {"about": "The common logarithm of (kT/h) exp(−E/kT), per second, with that activation energy as E. The prefactor is assumed, and entropies and correlation are left out, so it may be off by a few powers of ten.", "at_100_C": {"easiest direction": {"r²SCAN": -11.3, "PBEsol": -13.4, "RPBE": -9.8, "spread": 3.6}, "perfect crystal": {"r²SCAN": -32.6, "PBEsol": -37.2, "RPBE": -29.4, "spread": 7.8}}, "at_400_C": {"easiest direction": {"r²SCAN": -0.3, "PBEsol": -1.5, "RPBE": 0.6, "spread": 2.1}, "perfect crystal": {"r²SCAN": -12.1, "PBEsol": -14.6, "RPBE": -10.3, "spread": 4.3}}}}, "structures": {"of": "Ga as an interstitial, or on a site beside an interstitial Rh atom, at the boundary, relaxed in r²SCAN", "cell_A": [[9.5016, -4.2492, 0.0], [0.0, 8.4984, 0.0], [0.0, 0.0, 26.248]], "boundary_at_z_A": 13.12, "symbols": "Rh Rh Rh Rh Rh Rh Rh Rh Rh Rh Rh Rh Rh Rh Rh Rh Rh Rh Rh Rh Rh Rh Rh Rh Rh Rh Rh Rh Rh Rh Rh Rh Rh Rh Rh Rh Rh Rh Rh Rh Rh Rh Rh Rh Rh Rh Rh Rh Rh Rh Rh Rh Rh Rh Rh Rh Rh Rh Rh Rh Rh Rh Rh Rh Rh Rh Rh Rh Rh Rh Rh Rh Rh Rh Rh Rh Rh Rh Rh Rh Rh Rh Rh Rh Rh Rh Rh Rh Rh Rh Rh Rh Rh Rh Rh Rh Rh Rh Rh Rh Rh Rh Rh Rh Rh Rh Rh Rh Rh Rh Rh Rh Rh Rh Rh Rh Rh Rh Rh Rh Rh Rh Rh Rh Rh Rh Rh Rh Rh Rh Rh Rh Rh Rh Rh Rh Rh Rh Rh Rh Rh Rh Rh Rh Rh Rh Rh Rh Rh Rh Ga", "lowest_form_A": [[0.95, 2.61, 1.15], [2.85, 0.88, 1.79], [2.85, 0.83, 24.38], [0.95, 2.54, 25.02], [0.95, 0.02, 26.21], [4.75, 2.61, 1.15], [6.65, 0.88, 1.79], [6.65, 0.83, 24.38], [4.75, 2.54, 25.02], [4.75, 0.02, 26.21], [2.85, 6.86, 1.15], [4.75, 5.13, 1.79], [4.75, 5.08, 24.38], [2.85, 6.79, 25.02], [2.85, 4.27, 26.21], [8.55, 2.61, 1.15], [10.45, 0.88, 1.79], [10.45, 0.83, 24.38], [8.55, 2.54, 25.02], [8.55, 0.02, 26.21], [6.65, 6.86, 1.15], [8.55, 5.13, 1.79], [8.55, 5.08, 24.38], [6.65, 6.79, 25.02], [6.65, 4.27, 26.21], [-0.95, 3.43, 2.68], [0.95, 1.71, 3.57], [2.85, 0.02, 4.36], [-0.95, 2.57, 5.23], [0.95, 0.87, 6.11], [0.95, 3.43, 6.88], [2.86, 1.73, 7.76], [0.95, 0.03, 8.65], [0.96, 2.59, 9.41], [2.88, 0.86, 10.28], [-0.95, 3.49, 11.02], [1.08, 1.67, 11.86], [1.0, 4.25, 13.08], [1.04, 1.61, 14.31], [-0.95, 3.42, 15.15], [2.88, 0.8, 15.88], [0.96, 2.53, 16.75], [-0.95, 4.24, 17.61], [2.85, 1.67, 18.4], [0.95, 3.37, 19.29], [0.95, 0.81, 20.06], [-0.95, 2.51, 20.94], [0.95, 4.21, 21.81], [0.95, 1.65, 22.6], [-0.95, 3.38, 23.49], [2.85, 3.43, 2.68], [4.75, 1.71, 3.56], [6.65, 0.02, 4.36], [2.85, 2.57, 5.23], [4.76, 0.87, 6.1], [4.75, 3.44, 6.89], [6.65, 1.74, 7.76], [4.76, 0.03, 8.62], [4.76, 2.59, 9.43], [6.64, 0.88, 10.31], [2.87, 3.42, 11.21], [4.75, 1.69, 11.89], [4.74, 4.21, 13.09], [4.75, 1.63, 14.28], [2.86, 3.36, 14.95], [6.64, 0.82, 15.86], [4.75, 2.53, 16.73], [2.84, 4.22, 17.54], [6.65, 1.68, 18.4], [4.75, 3.37, 19.27], [4.76, 0.81, 20.07], [2.85, 2.51, 20.94], [4.75, 4.21, 21.8], [4.75, 1.65, 22.6], [2.85, 3.38, 23.48], [0.95, 7.68, 2.68], [2.85, 5.96, 3.56], [4.75, 4.27, 4.36], [0.95, 6.82, 5.22], [2.85, 5.12, 6.1], [2.85, 7.68, 6.89], [4.75, 5.98, 7.76], [2.84, 4.28, 8.62], [2.85, 6.84, 9.43], [4.72, 5.1, 10.28], [0.96, 7.65, 11.23], [2.85, 5.94, 11.89], [2.86, 8.46, 13.09], [2.85, 5.88, 14.28], [0.96, 7.6, 14.94], [4.72, 5.05, 15.88], [2.85, 6.78, 16.73], [0.95, 8.47, 17.52], [4.75, 5.92, 18.4], [2.85, 7.62, 19.27], [2.85, 5.06, 20.07], [0.95, 6.76, 20.94], [2.85, 8.46, 21.8], [2.85, 5.9, 22.6], [0.95, 7.63, 23.49], [6.65, 3.43, 2.68], [8.55, 1.71, 3.56], [10.45, 0.02, 4.36], [6.65, 2.57, 5.22], [8.55, 0.88, 6.07], [8.55, 3.43, 6.89], [10.45, 1.74, 7.76], [8.55, 0.05, 8.56], [8.55, 2.6, 9.44], [10.46, 0.88, 10.31], [6.64, 3.4, 11.23], [8.55, 1.69, 11.89], [8.56, 4.12, 13.11], [8.55, 1.62, 14.28], [6.64, 3.35, 14.94], [10.46, 0.82, 15.86], [8.55, 2.54, 16.72], [6.65, 4.22, 17.52], [10.45, 1.68, 18.41], [8.55, 3.37, 19.27], [8.55, 0.82, 20.09], [6.65, 2.51, 20.94], [8.55, 4.21, 21.8], [8.55, 1.65, 22.6], [6.65, 3.38, 23.49], [4.75, 7.68, 2.68], [6.65, 5.96, 3.57], [8.55, 4.27, 4.36], [4.75, 6.82, 5.23], [6.65, 5.12, 6.11], [6.65, 7.68, 6.88], [8.55, 5.98, 7.78], [6.66, 4.28, 8.65], [6.64, 6.84, 9.41], [8.55, 5.11, 10.35], [4.73, 7.67, 11.21], [6.52, 5.92, 11.86], [6.61, 8.49, 13.08], [6.56, 5.86, 14.31], [4.74, 7.61, 14.95], [8.55, 5.06, 15.83], [6.64, 6.78, 16.75], [4.76, 8.47, 17.54], [8.55, 5.92, 18.4], [6.65, 7.62, 19.29], [6.65, 5.06, 20.06], [4.75, 6.76, 20.94], [6.65, 8.46, 21.81], [6.65, 5.9, 22.6], [4.75, 7.62, 23.49], [-0.95, 2.38, 13.07]], "top_of_the_easiest_route_A": [[0.95, 2.61, 1.15], [2.85, 0.88, 1.79], [2.85, 0.83, 24.38], [0.95, 2.54, 25.02], [0.95, 0.02, 26.21], [4.75, 2.61, 1.15], [6.65, 0.88, 1.79], [6.65, 0.83, 24.38], [4.75, 2.54, 25.02], [4.75, 0.02, 26.21], [2.85, 6.86, 1.15], [4.75, 5.13, 1.79], [4.75, 5.08, 24.38], [2.85, 6.79, 25.02], [2.85, 4.27, 26.21], [8.55, 2.61, 1.15], [10.45, 0.88, 1.79], [10.45, 0.83, 24.38], [8.55, 2.54, 25.02], [8.55, 0.02, 26.21], [6.65, 6.86, 1.15], [8.55, 5.13, 1.79], [8.55, 5.08, 24.38], [6.65, 6.79, 25.02], [6.65, 4.27, 26.21], [-0.95, 3.41, 2.68], [0.95, 1.67, 3.56], [2.85, -0.02, 4.36], [-0.95, 2.51, 5.22], [0.95, 0.8, 6.1], [0.95, 3.36, 6.86], [2.85, 1.63, 7.75], [0.95, -0.08, 8.64], [0.95, 2.51, 9.37], [2.91, 0.71, 10.28], [-0.96, 3.27, 11.25], [0.95, 4.41, 13.14], [-0.31, 1.96, 13.49], [-1.03, 3.59, 15.09], [2.84, 0.93, 15.84], [0.95, 2.66, 16.67], [-0.94, 4.34, 17.56], [2.84, 1.77, 18.38], [0.95, 3.46, 19.26], [0.95, 0.89, 20.04], [-0.95, 2.57, 20.93], [0.95, 4.25, 21.79], [0.95, 1.68, 22.59], [-0.95, 3.4, 23.48], [2.85, 3.41, 2.68], [4.75, 1.67, 3.56], [6.65, -0.02, 4.36], [2.85, 2.51, 5.22], [4.75, 0.8, 6.09], [4.75, 3.35, 6.89], [6.65, 1.63, 7.76], [4.78, -0.09, 8.59], [4.74, 2.46, 9.44], [6.64, 0.74, 10.31], [2.86, 3.27, 11.25], [4.75, 1.54, 11.89], [4.77, 4.24, 13.06], [4.8, 1.8, 14.28], [2.93, 3.59, 15.09], [6.63, 0.95, 15.88], [4.76, 2.66, 16.76], [2.84, 4.34, 17.56], [6.66, 1.78, 18.4], [4.75, 3.47, 19.28], [4.75, 0.89, 20.06], [2.85, 2.57, 20.93], [4.75, 4.26, 21.8], [4.75, 1.68, 22.59], [2.85, 3.4, 23.48], [0.95, 7.66, 2.68], [2.85, 5.92, 3.56], [4.75, 4.23, 4.36], [0.95, 6.76, 5.23], [2.85, 5.05, 6.1], [2.85, 7.6, 6.9], [4.75, 5.88, 7.76], [2.86, 4.16, 8.64], [2.85, 6.71, 9.43], [4.76, 5.0, 10.31], [0.95, 7.46, 11.2], [2.87, 5.78, 11.86], [3.01, 8.2, 12.94], [2.86, 6.02, 14.28], [0.95, 7.8, 14.86], [4.77, 5.2, 15.88], [2.84, 6.92, 16.72], [0.95, 8.6, 17.48], [4.74, 6.03, 18.4], [2.85, 7.71, 19.27], [2.85, 5.14, 20.08], [0.95, 6.83, 20.94], [2.85, 8.51, 21.8], [2.85, 5.93, 22.6], [0.95, 7.65, 23.49], [6.65, 3.41, 2.68], [8.55, 1.68, 3.56], [10.45, -0.02, 4.36], [6.65, 2.51, 5.23], [8.55, 0.8, 6.1], [8.55, 3.35, 6.9], [10.45, 1.63, 7.78], [8.54, -0.09, 8.64], [8.55, 2.46, 9.43], [10.45, 0.71, 10.33], [6.61, 3.28, 11.18], [8.53, 1.53, 11.86], [8.4, 3.96, 12.94], [8.54, 1.77, 14.28], [6.65, 3.49, 14.94], [10.45, 0.95, 15.84], [8.56, 2.67, 16.72], [6.66, 4.34, 17.54], [10.45, 1.78, 18.4], [8.56, 3.46, 19.27], [8.56, 0.89, 20.08], [6.65, 2.57, 20.94], [8.55, 4.26, 21.8], [8.55, 1.68, 22.6], [6.65, 3.4, 23.49], [4.75, 7.66, 2.68], [6.65, 5.92, 3.56], [8.55, 4.23, 4.36], [4.75, 6.76, 5.23], [6.65, 5.05, 6.09], [6.66, 7.6, 6.9], [8.55, 5.88, 7.75], [6.63, 4.16, 8.59], [6.66, 6.71, 9.44], [8.49, 4.96, 10.28], [4.79, 7.52, 11.18], [6.65, 5.79, 11.89], [6.63, 8.49, 13.06], [6.6, 6.05, 14.28], [4.75, 7.74, 14.94], [8.56, 5.18, 15.84], [6.64, 6.91, 16.76], [4.74, 8.59, 17.54], [8.56, 6.02, 18.38], [6.65, 7.72, 19.28], [6.65, 5.14, 20.06], [4.75, 6.82, 20.94], [6.65, 8.51, 21.8], [6.65, 5.93, 22.59], [4.75, 7.65, 23.49], [2.21, 1.96, 13.49], [0.95, 1.42, 11.54]]}, "run_times": ["search for forms and paths on the learned potential PET-MAD, 20 runs (107 to 151 atoms): 2 to 1,119 s each on 8 vCPUs (AMD EPYC, Intel Xeon).", "search for forms and paths on the learned potential PET-MAD, 2 runs (149 to 151 atoms): 3,053 to 4,030 s each on 16 vCPUs (AMD EPYC).", "force constants on the learned potential PET-MAD, from which DFT's optimiser starts, 13 runs (149 to 151 atoms): 60 to 219 s each on 8 vCPUs (AMD EPYC, Intel Xeon).", "r²SCAN relaxations of forms, paths and saddles in the DFT code, 21 runs (149 to 151 atoms): 9 to 118 s each on one H100.", "r²SCAN single point, with a search for lower electronic states, in the DFT code, 26 runs (107 to 151 atoms): 33 to 81 s each on one H100.", "PBEsol stresses of the perfect crystal, for its lattice, in the DFT code (1 atoms): 6 s on 16 vCPUs (AMD EPYC).", "PBEsol single point, with a search for lower electronic states, in the DFT code, 9 runs (149 to 151 atoms): 26 to 37 s each on one H100.", "RPBE stresses of the perfect crystal, for its lattice, in the DFT code (1 atoms): 5 s on 16 vCPUs (AMD EPYC).", "RPBE single point, with a search for lower electronic states, in the DFT code, 9 runs (149 to 151 atoms): 27 to 36 s each on one H100.", "r²SCAN single point, with a search for lower electronic states, in the DFT code, 2 runs (108 to 150 atoms): 39 to 61 s each on one H200.", "PBEsol single point, with a search for lower electronic states, in the DFT code (150 atoms): 33 s on one H200.", "RPBE single point, with a search for lower electronic states, in the DFT code (150 atoms): 27 s on one H200.", "r²SCAN relaxations of forms, paths and saddles in the DFT code, 5 runs (107 to 108 atoms): 270 to 1,252 s each on 8 vCPUs (AMD EPYC, AMD EPYC 9755, Intel Xeon).", "PBEsol single point, with a search for lower electronic states, in the DFT code, 5 runs (107 to 108 atoms): 139 to 386 s each on 8 vCPUs (AMD EPYC, AMD EPYC 9755).", "RPBE single point, with a search for lower electronic states, in the DFT code, 5 runs (107 to 108 atoms): 259 to 761 s each on 8 vCPUs (AMD EPYC, AMD EPYC 9755)."]}